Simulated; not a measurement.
{"material": "Pm-3m MgAg(110) on Fddd Ag₂SeO₄(011)", "family": "metals on semiconductors and insulators", "design": {"substrate": "Ag2SeO4", "film": "MgAg", "fit": 1}, "method": "One abrupt interface between two stoichiometric slabs in vacuum, at 0 K, with the film strained to the substrate. Indices are on the axes of each space group's standard setting. Each crystal was relaxed beforehand in r²SCAN+rVV10 in VASP. The learned potential PET-MAD ranked its faces and endings, and with D3 chose the arrangement, and but for magnetic metals and some other magnets set the film's thinning and inner displacements and each slab's far face, which DFT holds as they are. r²SCAN+rVV10 in our DFT code (PAW, 480 eV, dipole correction) relaxed up to 6 Å on each side of the interface, and the same atoms of each slab alone, for up to three pairs of endings. The values are those of the pair with the highest work of separation less the cost of its two cuts, which is the potential's less what the bare slabs gain in DFT. Band edges are those of the unstrained bulk crystals in HSE06, plus any spin–orbit shift from r²SCAN in VASP, lined up by the atoms' potentials in each slab's middle, and followed to the interface along any field there.", "check_against_measurements": {"summary": "The barriers were compared with published measurements on 249 pairs, whatever face was measured and with a pair's two barriers related by its measured gap, and were 0.45 eV off for electrons and 0.53 for holes (root mean square), with the largest misses on wide gaps. Their differences between two substrates under one metal beat predicting none, though for electrons only narrowly without the gaps of over 5 eV, but those between two metals on one substrate didn't: they were 0.44 eV off against 0.38, though 70% of those measured at 0.2 eV or more had the right sign. The works were compared with those of 62 pairs, mostly from liquid drops on ceramics or glass and then raised by 28% (the median by which the solid metals' calculated surface energies exceed their liquids' measured surface tensions), and were 0.76 J/m² too high on average, most of all on nitrides, SiC and diamond, and their differences were worse than predicting none (1.04 against 0.54 J/m²). The dipole is unchecked. Where two metals' barriers were calculated to differ by 0.65 eV or more, the measured difference was typically a third of that, so a ranking of metals is the calculation's, and may not hold in real contacts. The 25 electron barriers that were calculated at 0.6 eV or less, with 1.5 eV or more for holes, were 0.5 eV too low on average. About a fifth of the library was added after this comparison: most of its magnets, ordered alloys and semimetals, every crystal of over 24 atoms, and those with Pr, Nd or a noble gas. Eleven electron barriers with those metals, seven of them Cr's, were then 0.77 eV off, or 0.43 without Cr on BN, which was 2.2 eV too low. Three more were stopped unfinished.", "properties": {"electron barrier": {"bar": "missed, with an error in a change of substrate of 0.63 eV, against a bar of 0.40 and 1.31 for predicting no change", "least_change_taken_as_resolved": "0.65 eV"}, "hole barrier": {"bar": "missed, with an error in a change of substrate of 0.80 eV, against a bar of 0.40 and 1.71 for predicting no change", "least_change_taken_as_resolved": "0.8 eV"}}, "failed": {"a barrier's change between two metals on one substrate": "an error of 0.44 eV, against a bar of 0.40 and 0.38 for predicting no change", "work of separation": "an error in a change of 1.04 J/m², against a bar of 0.45 and 0.54 for predicting no change"}}, "known_limit": "Against measurements of liquid metals on crystals with a gap, this method's works of separation did worse than predicting no change. They are those of ideal, clean faces, and can be many times the measured ones, above all on diamond, SiC and nitrides. Our DFT code often warns that a k-mesh, which is shifted off Γ, lacks the crystal's symmetry. For 107 bulk crystals with that warning, the HSE06 gaps were within 0.1 eV of VASP's. Its effect on the slabs is untested.", "warnings": ["Nothing tests how far the two crystals would react in time, or whether this interface could be grown. Other faces, endings or oxygen contents can give very different values."], "caution": "Some of these results are doubtful; see the notes after them.", "substrate": {"formula": "Ag2SeO4", "space_group": "Fddd", "lattice_lengths_A": [5.957, 10.39, 12.924], "face": "(011)", "cells_in_the_ending": 1, "outer_planes_before_relaxing": "Ag₂O₂, Se₂O₂ at 1.4 Å, O₂ at 1.7 Å, Ag₂O₂ at 2.9 Å", "on_the_relaxed_bare_face": "each element's outermost atom lies at a depth of 0.0 Å for O, 0.5 Å for Ag and 1.3 Å for Se", "hse06_gap_eV": 2.03, "r2scan_rvv10_gap_without_spin_orbit_coupling_eV": 0.72, "spin_orbit_coupling_included": true, "bare_ionisation_energy_eV": 7.1, "bare_electron_affinity_eV": 5.06}, "film": {"formula": "MgAg", "space_group": "Pm-3m", "lattice_lengths_A": [3.286, 3.286, 3.286], "face": "(110)", "cells_in_the_ending": 1, "outer_planes_before_relaxing": "MgAg, MgAg at 2.3 Å", "on_the_relaxed_bare_face": "each element's outermost atom lies at a depth of 0.0 Å for Mg and 0.2 Å for Ag", "note": "The lattice lengths are the unstrained crystal's, and the bare levels the strained film's.", "bare_work_function_eV": 4.06}, "fit": "3 cells of MgAg(110) on 1 of Ag₂SeO₄(011), with [1-11] along [100], in 49.4 Å² and 114 atoms; the film is strained by +4.7% and +3.0% in the plane and −2.3% along its normal", "values": {"electron_barrier_eV": -0.1, "hole_barrier_eV": 2.13, "work_of_separation_J_per_m2": 1.62, "shortest_distance_across_A": 2.0, "interface_dipole_eV": -0.9}, "standard_errors": {"electron_barrier_eV": 0.2, "hole_barrier_eV": 0.2, "interface_dipole_eV": 0.2}, "definitions": {"electron_barrier_eV": "The substrate's conduction edge less the Fermi level.", "hole_barrier_eV": "The Fermi level less the substrate's valence edge.", "work_of_separation_J_per_m2": "The energy to part the interface into two relaxed slabs, with the film still strained.", "shortest_distance_across_A": "The shortest distance between an atom of the substrate and one of the film.", "interface_dipole_eV": "How far joining raises the film's levels against the substrate's, from where a common vacuum level puts them.", "standard_errors": "Rough allowances for tied endings, a field in a slab, charge in r²SCAN's bands or a semimetal's gap on the k-mesh. They aren't statistical, and leave out the method's own error."}, "search": ["the learned potential PET-MAD, with D3's dispersion, relaxed 32 placings, and has a work of separation of 1.83 J/m² for this one", "Ag₂SeO₄ ends, before relaxing and in one cell of its face, in Ag₂O₂, Se₂O₂ at 1.4 Å, O₂ at 1.7 Å, Ag₂O₂ at 2.9 Å", "MgAg ends, before relaxing and in one cell of its face, in MgAg, MgAg at 2.3 Å"], "other_endings": [], "bonding": "shortest distance across 2.00 Å (Mg–O, the film's atom first); contacts within 1.17 times their covalent radii and 0.7 Å of both atoms' shortest: Mg–O 6.1 per nm² at 2.00–2.10 Å, Ag–Ag 8.1 per nm² at 2.66–2.83 Å", "structure": {"cell_A": [[5.957, 0.0, 0.0], [0.0, 8.291, 0.0], [0.0, 0.0, 48.0]], "symbols": "Ag Ag O O O O Se Se O O O O Ag Ag Ag Ag O O O O Se Se O O O O Ag Ag Ag Ag O O O O Se Se O O O O Ag Ag Ag Ag O O O O Se Se O O O O Ag Ag Ag Ag O O O O Se Se O O O O Ag Ag Ag Ag O O O O Se Se O O O O Ag Ag Mg Ag Mg Ag Mg Ag Mg Ag Mg Ag Mg Ag Mg Ag Mg Ag Mg Ag Mg Ag Mg Ag Mg Ag Mg Ag Mg Ag Mg Ag", "substrate_atoms": 84, "positions_from_the_learned_potential_A": [[4.48, 4.5, 7.6], [2.94, 0.35, 7.59], [0.47, 3.71, 7.08], [0.99, 7.86, 7.08], [4.94, 1.06, 8.16], [2.48, 5.21, 8.15], [1.5, 3.87, 8.36], [5.93, 8.02, 8.36], [2.47, 2.54, 8.51], [4.96, 6.69, 8.53], [0.83, 8.18, 9.78], [0.65, 4.03, 9.78], [2.88, 6.81, 9.88], [4.54, 2.66, 9.88], [1.51, 1.82, 10.94], [5.94, 5.96, 10.95], [3.53, 0.47, 11.09], [3.92, 4.62, 11.09], [2.04, 6.1, 12.28], [5.4, 1.95, 12.28], [4.47, 0.58, 12.46], [2.98, 4.73, 12.46], [5.4, 7.51, 12.63], [2.04, 3.36, 12.63], [3.91, 4.85, 13.83], [3.53, 0.71, 13.83], [5.96, 3.54, 13.93], [1.49, 7.69, 13.93], [4.47, 6.81, 15.03], [2.98, 2.66, 15.03], [0.55, 5.5, 15.13], [0.94, 1.35, 15.13], [5.02, 2.84, 16.33], [2.43, 6.99, 16.33], [1.49, 5.62, 16.5], [0.0, 1.47, 16.5], [2.43, 4.25, 16.68], [5.02, 0.11, 16.68], [0.94, 1.6, 17.88], [0.55, 5.74, 17.88], [2.98, 0.29, 17.98], [4.47, 4.43, 17.98], [1.49, 3.55, 19.08], [0.0, 7.7, 19.08], [3.53, 2.24, 19.18], [3.91, 6.39, 19.18], [2.04, 7.88, 20.38], [5.4, 3.73, 20.38], [4.47, 2.36, 20.55], [2.98, 6.51, 20.55], [5.4, 1.0, 20.73], [2.04, 5.14, 20.73], [3.91, 6.63, 21.93], [3.53, 2.49, 21.93], [5.96, 5.32, 22.03], [1.49, 1.18, 22.03], [4.47, 0.3, 23.13], [2.98, 4.44, 23.13], [0.55, 7.28, 23.23], [0.94, 3.13, 23.23], [5.02, 4.62, 24.43], [2.43, 0.48, 24.43], [1.49, 7.4, 24.6], [0.0, 3.26, 24.6], [2.43, 6.03, 24.78], [5.02, 1.89, 24.78], [0.96, 3.37, 25.95], [0.55, 7.49, 25.99], [2.96, 2.25, 25.97], [4.44, 6.31, 25.94], [1.36, 5.4, 27.17], [5.38, 1.12, 27.03], [2.99, 3.89, 28.09], [3.33, 8.01, 27.29], [1.13, 0.68, 28.58], [5.06, 5.73, 28.29], [4.46, 4.26, 28.77], [2.59, 8.19, 28.74], [5.54, 3.07, 28.4], [2.35, 6.73, 29.53], [3.57, 0.87, 29.68], [4.29, 4.31, 30.44], [5.6, 7.66, 29.98], [1.38, 2.78, 29.91], [5.55, 3.8, 40.92], [2.58, 3.8, 40.76], [1.58, 2.42, 38.61], [0.59, 5.18, 38.66], [5.55, 3.8, 36.39], [2.57, 3.8, 36.39], [1.57, 2.37, 34.24], [0.66, 5.23, 34.03], [5.61, 3.79, 31.84], [2.5, 3.73, 32.16], [1.58, 6.57, 40.92], [4.56, 6.57, 40.76], [3.57, 5.19, 38.61], [2.57, 7.95, 38.66], [1.58, 6.57, 36.39], [4.56, 6.57, 36.39], [3.6, 5.15, 34.23], [2.57, 7.89, 33.91], [1.7, 6.5, 31.51], [4.66, 6.57, 32.21], [3.57, 1.04, 40.92], [0.59, 1.04, 40.76], [5.55, 7.95, 38.61], [4.56, 2.42, 38.66], [3.57, 1.04, 36.39], [0.59, 1.04, 36.39], [5.59, 7.99, 34.23], [4.53, 2.39, 34.0], [3.62, 1.03, 31.68], [0.63, 1.04, 32.03]], "relaxed_positions_A": [[4.48, 4.5, 7.6], [2.94, 0.35, 7.59], [0.47, 3.71, 7.08], [0.99, 7.86, 7.08], [4.94, 1.06, 8.16], [2.48, 5.21, 8.15], [1.5, 3.87, 8.36], [5.93, 8.02, 8.36], [2.47, 2.54, 8.51], [4.96, 6.69, 8.53], [0.83, 8.18, 9.78], [0.65, 4.03, 9.78], [2.88, 6.81, 9.88], [4.54, 2.66, 9.88], [1.51, 1.82, 10.94], [5.94, 5.96, 10.95], [3.53, 0.47, 11.09], [3.92, 4.62, 11.09], [2.04, 6.1, 12.28], [5.4, 1.95, 12.28], [4.47, 0.58, 12.46], [2.98, 4.73, 12.46], [5.4, 7.51, 12.63], [2.04, 3.36, 12.63], [3.91, 4.85, 13.83], [3.53, 0.71, 13.83], [5.96, 3.54, 13.93], [1.49, 7.69, 13.93], [4.47, 6.81, 15.03], [2.98, 2.66, 15.03], [0.55, 5.5, 15.13], [0.94, 1.35, 15.13], [5.02, 2.84, 16.33], [2.43, 6.99, 16.33], [1.49, 5.62, 16.5], [0.0, 1.47, 16.5], [2.43, 4.25, 16.68], [5.02, 0.11, 16.68], [0.94, 1.6, 17.88], [0.55, 5.74, 17.88], [2.98, 0.29, 17.98], [4.47, 4.43, 17.98], [1.49, 3.55, 19.08], [0.0, 7.7, 19.08], [3.53, 2.24, 19.18], [3.91, 6.39, 19.18], [2.04, 7.88, 20.38], [5.4, 3.73, 20.38], [4.47, 2.36, 20.55], [2.98, 6.51, 20.55], [5.4, 1.0, 20.73], [2.04, 5.14, 20.73], [3.91, 6.63, 21.93], [3.53, 2.49, 21.93], [5.96, 5.32, 22.03], [1.49, 1.18, 22.03], [4.47, 0.3, 23.13], [2.98, 4.44, 23.13], [0.55, 7.28, 23.23], [0.94, 3.13, 23.23], [5.02, 4.62, 24.43], [2.43, 0.48, 24.43], [1.49, 7.4, 24.6], [0.0, 3.26, 24.6], [2.43, 6.03, 24.78], [5.02, 1.89, 24.78], [0.97, 3.39, 25.94], [0.54, 7.49, 25.98], [2.96, 2.24, 26.03], [4.43, 6.27, 25.98], [1.36, 5.41, 27.22], [5.4, 1.11, 27.05], [3.01, 3.87, 28.03], [3.37, 8.04, 27.26], [1.17, 0.69, 28.58], [5.07, 5.74, 28.28], [4.46, 4.25, 28.74], [2.62, 8.19, 28.72], [5.57, 3.08, 28.37], [2.37, 6.73, 29.49], [3.62, 0.86, 29.67], [4.25, 4.28, 30.4], [5.62, 7.63, 29.96], [1.35, 2.74, 29.94], [5.57, 3.79, 41.0], [2.6, 3.79, 40.84], [1.6, 2.41, 38.69], [0.61, 5.17, 38.74], [5.58, 3.79, 36.48], [2.6, 3.79, 36.48], [1.56, 2.36, 34.26], [0.65, 5.23, 34.09], [5.57, 3.8, 31.82], [2.47, 3.73, 32.18], [1.6, 6.56, 41.0], [4.58, 6.56, 40.84], [3.59, 5.17, 38.69], [2.6, 7.94, 38.74], [1.6, 6.55, 36.48], [4.58, 6.55, 36.48], [3.6, 5.16, 34.24], [2.59, 7.89, 33.95], [1.74, 6.5, 31.49], [4.68, 6.61, 32.23], [3.59, 1.03, 41.0], [0.61, 1.03, 40.84], [5.57, 7.94, 38.69], [4.58, 2.41, 38.74], [3.59, 1.03, 36.48], [0.61, 1.03, 36.48], [5.59, 8.0, 34.28], [4.5, 2.4, 34.04], [3.6, 1.04, 31.68], [0.61, 0.99, 32.04]], "largest_force_eV_per_A": 0.019}, "notes_on_the_results": {"warnings": ["The Fermi level has reached r²SCAN's own conduction band, whose carriers hold it back, so the barriers are less sure. The edges are read just behind the relaxed atoms.", "A negative barrier's size isn't reliable, since the edges were corrected after the charge had settled, and the k-mesh misses the band's extremum. It means that there is little or no barrier, and that the other is about the gap."]}, "run_times": ["structure search with the learned potential PET-MAD and D3 (114 atoms): 342 s on 16 vCPUs (AMD EPYC).", "r²SCAN+rVV10 potentials and edges of a bulk crystal in our DFT code (14 atoms): 7 s on 16 vCPUs (AMD EPYC).", "HSE06 band edges of a bulk crystal in our DFT code (14 atoms): 20 s on 16 vCPUs (AMD EPYC).", "r²SCAN+rVV10 relaxation of a slab in our DFT code, 3 runs (30 to 114 atoms): 70 to 294 s each on 16 vCPUs (AMD EPYC).", "r²SCAN+rVV10 single point of a slab in our DFT code, 3 runs (30 to 114 atoms): 30 to 375 s each on 16 vCPUs (AMD EPYC)."]}